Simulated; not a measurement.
{"property": "segregation of a dopant, solute or vacancy to a planar fault", "host": "BN", "host_structure": "zinc-blende", "fault": "intrinsic stacking fault on (1 1 1)", "guest": "interstitial Na, at a charge of +1", "series": ["Interstitials at the intrinsic stacking fault on (1 1 1) in zinc-blende BN"], "definition": "A segregation energy is that of the cell with the guest at a site, less that with it at the reference, 9.2 Å from the fault's middle. A negative one means that the fault binds the guest. The cell has a uniform background of opposite charge, and no free carriers. The record is for this charge alone, which needn't be the stable one. The fault is polar: in r²SCAN an electron's potential energy steps by +0.083 eV across it, as the height rises towards the cation face. So a positive guest lies 0.083 eV higher anywhere below the fault, until free carriers screen the step. Its energies are shifted to count from the crystal on the other side, with the repeated cell's own field taken out. Every method takes r²SCAN's step, so they agree more than they otherwise would.", "method": "r²SCAN, with plane waves and PAW, in a fixed periodic cell of 264 sites, in which the faults lie 23 Å apart and the guest 8.8 Å from its images. The learned potential PET-MAD, which knows no charge, relaxed 45 starts, in the empty spheres and bonds near the fault and far from it. r²SCAN relaxed every atom from 24 starts, among them the potential's lowest forms, shaken and without symmetry. The plane waves faded out smoothly about a cutoff of 510 eV, with Gaussian smearing of 0.01 eV, and energies are taken to zero width. The k-mesh was 3×3×1, shifted off Γ. The DFT code's search for lower electronic states ran on each final structure, and included magnetic ones. HSE06 and PBEsol repeated the main sites as single points on r²SCAN's structures, at 480 and 480 eV. The structures were scaled by 0.999 for PBEsol, which brings the pure host to that functional's own volume. There is no spin–orbit coupling, and no vibration or temperature. Neighbours are listed out to 1.91 Å, or to 1.22 times the nearest one's distance if that is more.", "known_errors": "No segregation energy has been checked against a measurement. Wider or longer cells moved ten guests' energies by 0.003 eV (3%) on average, and at most by 0.019. A search with about three times the starts, and harder shakes, changed one of 32 cases drawn at random by over 0.01 eV: an interstitial H, by 0.08. None of those guests had a lone pair.", "segregation_energy_on_the_lowest_site_found_in_the_fault's_own_layers_eV": {"r2SCAN": -1.995, "HSE06": -1.979, "PBEsol": -1.959}, "agreement": "The methods agree on the sign. They span 0.036, or 2% of their mean size.", "sites": [{"height_ang": 0.99, "segregation_energy_eV": {"r2SCAN": -1.995, "HSE06": -1.979, "PBEsol": -1.959}, "r2SCAN": {"neighbours_ang": "3 N at 1.826, 3 B at 1.834, 3 N at 1.993, 3 B at 2.121", "bader_charge_e": 0.76, "gap_on_a_mesh_that_misses_the_band_edges_eV": 5.29}}, {"height_ang": -1.11, "segregation_energy_eV": {"r2SCAN": -1.957}, "r2SCAN": {"neighbours_ang": "3 N at 1.824, 3 B at 1.834, 3 N at 1.994, 3 B at 2.122", "bader_charge_e": 0.76, "gap_on_a_mesh_that_misses_the_band_edges_eV": 5.09}}, {"height_ang": -2.89, "segregation_energy_eV": {"r2SCAN": 1.099}, "r2SCAN": {"neighbours_ang": "4 N at 1.745, 3 B at 1.974, 3 B at 1.985", "bader_charge_e": 0.74, "gap_on_a_mesh_that_misses_the_band_edges_eV": 4.91}}, {"height_ang": 2.9, "segregation_energy_eV": {"r2SCAN": -0.02}, "r2SCAN": {"neighbours_ang": "4 B at 1.785, 3 N at 1.904, 3 N at 1.913", "bader_charge_e": 0.75, "gap_on_a_mesh_that_misses_the_band_edges_eV": 5.12}}, {"height_ang": -3.38, "segregation_energy_eV": {"r2SCAN": 0.051}, "r2SCAN": {"neighbours_ang": "4 B at 1.787, 3 N at 1.902, 3 N at 1.915", "bader_charge_e": 0.75, "gap_on_a_mesh_that_misses_the_band_edges_eV": 4.82}}, {"height_ang": 3.39, "segregation_energy_eV": {"r2SCAN": 1.028}, "r2SCAN": {"neighbours_ang": "1 N at 1.742, 3 N at 1.747, 3 B at 1.971, 3 B at 1.986", "bader_charge_e": 0.74, "gap_on_a_mesh_that_misses_the_band_edges_eV": 5.12}}, {"height_ang": -4.98, "segregation_energy_eV": {"r2SCAN": 1.139}, "r2SCAN": {"neighbours_ang": "4 N at 1.745, 3 B at 1.972, 3 B at 1.984", "bader_charge_e": 0.74, "gap_on_a_mesh_that_misses_the_band_edges_eV": 4.79}}, {"height_ang": 4.99, "segregation_energy_eV": {"r2SCAN": -0.003}, "r2SCAN": {"neighbours_ang": "4 B at 1.785, 3 N at 1.904, 3 N at 1.913", "bader_charge_e": 0.75, "gap_on_a_mesh_that_misses_the_band_edges_eV": 4.9}}, {"height_ang": 9.16, "role": "the reference", "stands_at_eV": 0.0, "r2SCAN": {"neighbours_ang": "4 B at 1.785, 3 N at 1.904, 3 N at 1.913", "bader_charge_e": 0.75, "gap_on_a_mesh_that_misses_the_band_edges_eV": 4.69}}, {"height_ang": -9.64, "segregation_energy_eV": {"r2SCAN": 0.083}, "r2SCAN": {"neighbours_ang": "4 B at 1.785, 3 N at 1.904, 3 N at 1.913", "bader_charge_e": 0.75, "gap_on_a_mesh_that_misses_the_band_edges_eV": 4.62}}, {"height_ang": -11.24, "segregation_energy_eV": {"r2SCAN": 1.14}, "r2SCAN": {"neighbours_ang": "4 N at 1.745, 3 B at 1.972, 3 B at 1.984", "bader_charge_e": 0.74, "gap_on_a_mesh_that_misses_the_band_edges_eV": 4.7}}], "clean_fault_r2SCAN": {"energy_mJ_per_m2": 208, "expansion_along_the_normal_ang": 0.037, "volume_for_each_site_ang3": 5.89}, "perfect_crystal_r2SCAN": {"space_group": "F-43m (216)", "unstrained_cell_to_which_the_indices_refer": {"a_ang": 3.61, "b_ang": 3.61, "c_ang": 3.61, "alpha": 90.0, "beta": 90.0, "gamma": 90.0}, "bulk_modulus_at_fixed_shape_and_sites_GPa": 391, "unstrained_gap_eV": 5.0}, "structures_r2SCAN": {"about": "The atoms are those nearest the guest, in Å from it, with z along the fault's normal.", "cell_ang": [[7.657, -4.421, 0.0], [0.0, 8.842, 0.0], [0.0, 0.0, 22.962]], "at_a_height_of_0.99_ang": ["Na 0.000 0.000 0.000", "N 1.374 -0.793 0.904", "N -1.374 -0.793 0.904", "N 0.000 1.586 0.904", "B 1.428 -0.824 -0.802", "B -1.428 -0.824 -0.802", "B 0.000 1.649 -0.802", "N 0.000 -1.520 -1.289", "N 1.317 0.760 -1.289", "N -1.316 0.760 -1.289", "B 0.000 -1.552 1.447", "B 1.344 0.776 1.447", "B -1.344 0.776 1.447"], "at_the_reference": ["Na 0.000 0.000 0.000", "B -1.451 0.837 -0.618", "B 0.000 -1.675 -0.618", "B 0.000 0.000 1.785", "B 1.451 0.837 -0.618", "N -1.349 0.779 1.095", "N 0.000 -1.557 1.095", "N 1.349 0.779 1.095", "N -1.342 -0.775 -1.121", "N 0.000 1.550 -1.121", "N 1.342 -0.775 -1.121"]}, "run_times": ["r²SCAN relaxation of the perfect crystal, in the DFT code (2 atoms): 6 s on 8 vCPUs (AMD EPYC).", "r²SCAN relaxation of a fault, with single points of it and of the perfect crystal, in the DFT code, 2 runs (22 to 46 atoms): 34 to 106 s each on 16 vCPUs (AMD EPYC).", "a search of a guest's sites and forms on the learned potential PET-MAD (264 atoms): 422 s on 16 vCPUs (Intel Xeon).", "r²SCAN runs of the wide cell without a guest, in the DFT code, 2 runs (264 atoms): 10 to 66 s each on 16 vCPUs (AMD EPYC).", "r²SCAN relaxation and single point of a guest at one site, in the DFT code, 24 runs (265 atoms): 203 to 620 s each on 16 vCPUs (AMD EPYC, Intel Xeon).", "HSE06 single points on r²SCAN's structures, in the DFT code (265 atoms): 39 s on one H100.", "PBEsol search for the perfect crystal's volume, in the DFT code (2 atoms): 4 s on 8 vCPUs (AMD EPYC).", "PBEsol single points on r²SCAN's structures, in the DFT code, 2 runs (265 atoms): 127 to 252 s each on 16 vCPUs (Intel Xeon)."]}